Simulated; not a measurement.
{"formula": "AgSe", "space_group": "Cmcm", "property": "orbital make-up of the electronic states", "method": {"name": "r²SCAN+rVV10, with Löwdin's projections of the states", "program": "our DFT code", "known_error": "In our tests on 61 crystals, our DFT code and VASP agreed within 0.05 eV on a centre and 1 point on a share nine times in ten, but another choice of orbitals often changes a share by 10 to 60% of itself, and typically moves a centre by 0.1 eV, or by 0.3 for an early metal's d and 0.7 for a metal's p."}, "notes": ["Our DFT code projects the states on free atoms' orbitals, made orthogonal by Löwdin's method, and our own script averages over energy, so counts and shares are approximate.", "A shell's centre is the mean energy of the middle 80% of its filled states, over all its element's atoms, and its marks are the means around their 10% and 90% points. Its count includes its share of the bonds, so a formally empty shell has one too.", "Energies are from the Fermi level, and states are counted down to −12 eV, or −17 for Se 4p. A shell may have gaps between its marks, so its centre is a mean and needn't be a level. Weight in a distant band can pull a mark far out, and the centre too.", "Densities of states are of both spins, and are converged to about 5%, except beside narrow peaks and in dips. Those at the Fermi level are averaged over about 0.1 eV, so beside a steep edge they take in its tail.", "The rest of the states lies in shells that aren't named, such as most elements' outer s, or in no orbital, as between the atoms. Most metals' empty p shells aren't projected on, so their neighbours' counts and shares take in part of that weight.", "These states are calculated without spin–orbit coupling, which would split Se 4p."], "caution": "The crystal's structure or ground state is in some doubt; see the notes after the results.", "structure": {"cell": {"a": 4.218, "b": 7.751, "c": 17.933}, "sites": [["Ag", "4c", 0, 0.0517, 0.25], ["Ag", "8f", 0, 0.1534, 0.6092], ["Se", "4c", 0, 0.7276, 0.25], ["Se", "8f", 0, 0.4832, 0.5652]], "relaxed_in": "r²SCAN+rVV10", "starting_structure": "a guess, made by putting other elements into another crystal's structure, and relaxing or resizing it with learned potentials"}, "values": {"filled_shells": {"Ag 4d": {"electrons_per_atom": 9.8, "centre_eV": -3.83, "lower_mark_eV": -5.0, "upper_mark_eV": -2.2}, "Se 4p": {"electrons_per_atom": 4.6, "centre_eV": -3.2, "lower_mark_eV": -5.4, "upper_mark_eV": -0.5}}, "states_at_the_fermi_level_per_eV_per_atom": 0.34, "mean_states_per_eV_per_atom_in_ranges_from_the_fermi_level": {"−1.5 to 0 eV": 0.66, "−0.3 to 0 eV": 0.5, "0 to 0.3 eV": 0.29, "0 to 1.5 eV": 0.12}, "shares_at_the_fermi_level_percent": {"Se 4p": 71, "Ag 4d": 23, "the rest": 6}, "states_at_the_fermi_level_per_eV_per_atom_of_its_element": {"Ag 4d": 0.15, "Se 4p": 0.48}}, "ground_state": {"method": "r²SCAN+rVV10", "program": "our DFT code", "energy_above_hull_meV_per_atom": 65, "magnetic_order": "none"}, "notes_on_the_results": {"notes": ["Within 1.5 eV of the Fermi level the density of states, per eV and atom and averaged over about 0.1 eV, is highest (0.76) at −1.35 eV. Within 1.5 eV of the Fermi level it is lowest (0.008) at +1.00 eV.", "The remaining notes are on the crystal's structure and ground state.", "Another structure of this formula, one built by analogy with a form of AgTe, in space group Pnma, lies 27 meV per atom below the crystal."]}, "run_times": {"this_property": ["Our DFT code, r²SCAN+rVV10 single point with density of states (12 atoms, 300 k-points, 1,296-point k-mesh for the density of states): 71 s on 16 vCPUs (Intel Xeon)."]}}